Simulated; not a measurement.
{"series": "Whole layers of Au", "what_changes": "the substrate", "about": "These values are gathered from the members' own records, and the series may have further members that aren't given here. A pair of members is compared in the methods that have both. The methods disagree on it if two put it in opposite orders, each by more than any stated margin, and it's otherwise too close to tell if one is within that margin. Signs are counted likewise. A percentage is null where the mean size is within the margin. Agreement between methods doesn't show that they're right.", "quantities": [{"quantity": "layer 1's energy per atom over the bulk metal, in eV", "methods_and_checks": ["Slab DFT in our DFT code, on pseudomorphic layers in the face's smallest cell, whose stacking r²SCAN+rVV10 chose and each method relaxed (VASP's values are single points). A negative first layer wets. This method missed our own mark against measurements. In r²SCAN+rVV10 the first layer's sign gave the observed growth in 29 of 35 pairs, and wrongly said 'wets' in 1 and 'does not wet' in 5, while guessing that metals alone are wetted gets 29. Most of the latter misses are cobalt's. Real growth needn't be in equilibrium, and no nitride or carbide was among those pairs. On twelve of their own faces, metals' layers, which should be zero, were within 0.04 eV of it (about 1% of their cohesive energies). The smallest cell can hold a layer that isn't stable. "], "members": [{"member": "Ag(100)", "r²SCAN+rVV10": -0.11, "PBEsol": -0.09, "rev-vdW-DF2": -0.09, "RPBE": -0.1}, {"member": "Ag(110)", "r²SCAN+rVV10": -0.12, "PBEsol": -0.08, "rev-vdW-DF2": -0.09, "RPBE": -0.12}, {"member": "Ag(111)", "r²SCAN+rVV10": -0.15, "PBEsol": -0.15, "rev-vdW-DF2": -0.13, "RPBE": -0.13}, {"member": "Al(100)", "r²SCAN+rVV10": -0.41, "PBEsol": -0.52, "rev-vdW-DF2": -0.44, "RPBE": -0.57}, {"member": "Al(110)", "r²SCAN+rVV10": -0.64, "PBEsol": -0.79, "rev-vdW-DF2": -0.7, "RPBE": -0.84}, {"member": "Al(111)", "r²SCAN+rVV10": -0.23, "PBEsol": -0.36, "rev-vdW-DF2": -0.3, "RPBE": -0.4}, {"member": "Fe(100)", "r²SCAN+rVV10": -0.59, "PBEsol": -0.71, "rev-vdW-DF2": -0.67, "RPBE": -0.66}, {"member": "Hf(0001)", "note": "Its own record lists doubts.", "r²SCAN+rVV10": -0.98, "PBEsol": -0.91, "rev-vdW-DF2": -0.97, "RPBE": -1.1}, {"member": "Ir(100)", "r²SCAN+rVV10": -0.53, "PBEsol": -0.54, "rev-vdW-DF2": -0.51, "RPBE": -0.48}, {"member": "Ir(110)", "r²SCAN+rVV10": -0.63, "PBEsol": -0.66, "rev-vdW-DF2": -0.63, "RPBE": -0.6}, {"member": "Ir(111)", "r²SCAN+rVV10": -0.27, "PBEsol": -0.3, "rev-vdW-DF2": -0.27, "RPBE": -0.23}, {"member": "Mg(0001)", "r²SCAN+rVV10": -0.12, "PBEsol": -0.18, "rev-vdW-DF2": -0.25, "RPBE": -0.43}, {"member": "Mo(100)", "note": "Its own record lists doubts.", "r²SCAN+rVV10": -0.77, "PBEsol": -0.78, "rev-vdW-DF2": -0.82, "RPBE": -0.85}, {"member": "Mo(110)", "r²SCAN+rVV10": -0.59, "PBEsol": -0.63, "rev-vdW-DF2": -0.61, "RPBE": -0.61}, {"member": "Nb(100)", "r²SCAN+rVV10": -1.0, "PBEsol": -1.03, "rev-vdW-DF2": -1.07, "RPBE": -1.1}, {"member": "Nb(110)", "r²SCAN+rVV10": -0.74, "PBEsol": -0.75, "rev-vdW-DF2": -0.76, "RPBE": -0.8}, {"member": "Os(0001)", "r²SCAN+rVV10": -0.42, "PBEsol": -0.47, "rev-vdW-DF2": -0.43, "RPBE": -0.4}, {"member": "Pd(100)", "note": "Its own record lists doubts.", "r²SCAN+rVV10": -0.44, "PBEsol": -0.45, "rev-vdW-DF2": -0.43, "RPBE": -0.41}, {"member": "Pd(110)", "note": "Its own record lists doubts.", "r²SCAN+rVV10": -0.48, "PBEsol": -0.49, "rev-vdW-DF2": -0.49, "RPBE": -0.46}, {"member": "Pd(111)", "note": "Its own record lists doubts.", "r²SCAN+rVV10": -0.33, "PBEsol": -0.36, "rev-vdW-DF2": -0.33, "RPBE": -0.32}, {"member": "Pt(100)", "note": "Its own record lists doubts.", "r²SCAN+rVV10": -0.43, "PBEsol": -0.42, "rev-vdW-DF2": -0.41, "RPBE": -0.39}, {"member": "Pt(110)", "note": "Its own record lists doubts.", "r²SCAN+rVV10": -0.49, "PBEsol": -0.5, "rev-vdW-DF2": -0.48, "RPBE": -0.46}, {"member": "Pt(111)", "note": "Its own record lists doubts.", "r²SCAN+rVV10": -0.28, "PBEsol": -0.29, "rev-vdW-DF2": -0.28, "RPBE": -0.26}, {"member": "Re(0001)", "r²SCAN+rVV10": -0.42, "PBEsol": -0.48, "rev-vdW-DF2": -0.45, "RPBE": -0.42}, {"member": "Rh(100)", "r²SCAN+rVV10": -0.5, "PBEsol": -0.51, "rev-vdW-DF2": -0.49, "RPBE": -0.46}, {"member": "Rh(110)", "note": "Its own record lists doubts.", "r²SCAN+rVV10": -0.54, "PBEsol": -0.59, "rev-vdW-DF2": -0.58, "RPBE": -0.55}, {"member": "Rh(111)", "note": "Its own record lists doubts.", "r²SCAN+rVV10": -0.29, "PBEsol": -0.31, "rev-vdW-DF2": -0.28, "RPBE": -0.27}, {"member": "Ru(0001)", "note": "Its own record lists doubts.", "r²SCAN+rVV10": -0.41, "PBEsol": -0.45, "rev-vdW-DF2": -0.42, "RPBE": -0.39}, {"member": "Ta(100)", "r²SCAN+rVV10": -1.08, "PBEsol": -1.11, "rev-vdW-DF2": -1.12, "RPBE": -1.16}, {"member": "Ta(110)", "r²SCAN+rVV10": -0.81, "PBEsol": -0.8, "rev-vdW-DF2": -0.79, "RPBE": -0.85}, {"member": "Ti(0001)", "note": "Its own record lists doubts.", "r²SCAN+rVV10": -0.81, "PBEsol": -0.89, "rev-vdW-DF2": -0.88, "RPBE": -0.94}, {"member": "TiN(111), with a full layer of O in the places of the next N", "note": "Its own record lists doubts.", "r²SCAN+rVV10": 0.82, "PBEsol": 0.89, "rev-vdW-DF2": 0.68, "RPBE": 0.33}, {"member": "V(100)", "note": "Its own record lists doubts.", "r²SCAN+rVV10": -0.95, "PBEsol": -0.97, "rev-vdW-DF2": -0.98, "RPBE": -1.0}, {"member": "W(100)", "note": "Its own record lists doubts.", "r²SCAN+rVV10": -0.92, "PBEsol": -0.93, "rev-vdW-DF2": -0.93, "RPBE": -0.99}, {"member": "W(110)", "r²SCAN+rVV10": -0.58, "PBEsol": -0.64, "rev-vdW-DF2": -0.61, "RPBE": -0.61}, {"member": "Zn(0001)", "note": "Its own record lists doubts.", "r²SCAN+rVV10": 0.33, "PBEsol": 0.26, "rev-vdW-DF2": 0.24, "RPBE": 0.1}, {"member": "Zr(0001)", "note": "Its own record lists doubts.", "r²SCAN+rVV10": -0.88, "PBEsol": -0.83, "rev-vdW-DF2": -0.92, "RPBE": -1.04}, {"member": "bare MgO(100)", "r²SCAN+rVV10": 1.1, "PBEsol": 1.12, "rev-vdW-DF2": 0.92}, {"member": "bare TaC(100)", "r²SCAN+rVV10": 0.63, "PBEsol": 0.73, "rev-vdW-DF2": 0.46, "RPBE": 0.32}, {"member": "bare TiC(100)", "r²SCAN+rVV10": 0.58, "PBEsol": 0.47, "rev-vdW-DF2": 0.39, "RPBE": 0.37}, {"member": "bare TiN(100)", "note": "Its own record lists doubts.", "r²SCAN+rVV10": 0.45, "PBEsol": 0.59, "rev-vdW-DF2": 0.34, "RPBE": 0.23}, {"member": "bare TiN(111), ending in Ti", "note": "Its own record lists doubts.", "r²SCAN+rVV10": -0.94, "PBEsol": -1.0, "rev-vdW-DF2": -1.03, "RPBE": -1.02}, {"member": "bare WC(0001), ending in W", "r²SCAN+rVV10": -0.66, "PBEsol": -0.75, "rev-vdW-DF2": -0.72, "RPBE": -0.67}, {"member": "bare ZrN(100)", "r²SCAN+rVV10": 0.35, "PBEsol": 0.55, "rev-vdW-DF2": 0.26, "RPBE": 0.14}, {"member": "monolayer MoS₂", "r²SCAN+rVV10": 1.2, "PBEsol": 1.12, "rev-vdW-DF2": 0.98}, {"member": "monolayer WSe₂", "r²SCAN+rVV10": 1.5, "PBEsol": 1.44, "rev-vdW-DF2": 1.26}, {"member": "monolayer WS₂", "r²SCAN+rVV10": 1.22, "PBEsol": 1.17, "rev-vdW-DF2": 1.01}], "agreement": {"margin": 0.04, "PBEsol against r²SCAN+rVV10": {"on_each_member's_sign": {"agree": 47, "disagree": 0}, "on_each_pair's_order": {"agree": 991, "disagree": 5, "too_close_to_tell": 85}, "mean_difference": -0.0217, "mean_absolute_difference_as_percent_of_the_mean_size": 8.6, "mean_absolute_difference_in_changes_between_members_as_percent_of_their_mean_size": 10.3}, "rev-vdW-DF2 against r²SCAN+rVV10": {"on_each_member's_sign": {"agree": 47, "disagree": 0}, "on_each_pair's_order": {"agree": 1006, "disagree": 0, "too_close_to_tell": 75}, "mean_difference": -0.0523, "mean_absolute_difference_as_percent_of_the_mean_size": 9.8, "mean_absolute_difference_in_changes_between_members_as_percent_of_their_mean_size": 11.3}, "RPBE against r²SCAN+rVV10": {"on_each_member's_sign": {"agree": 43, "disagree": 0}, "on_each_pair's_order": {"agree": 805, "disagree": 12, "too_close_to_tell": 86}, "mean_difference": -0.0749, "mean_absolute_difference_as_percent_of_the_mean_size": 17.0, "mean_absolute_difference_in_changes_between_members_as_percent_of_their_mean_size": 25.1}}}, {"quantity": "layer 2's energy per atom over the bulk metal, in eV", "methods_and_checks": ["Slab DFT in our DFT code, on pseudomorphic layers in the face's smallest cell, whose stacking r²SCAN+rVV10 chose and each method relaxed (VASP's values are single points). A negative first layer wets. This method missed our own mark against measurements. In r²SCAN+rVV10 the first layer's sign gave the observed growth in 29 of 35 pairs, and wrongly said 'wets' in 1 and 'does not wet' in 5, while guessing that metals alone are wetted gets 29. Most of the latter misses are cobalt's. Real growth needn't be in equilibrium, and no nitride or carbide was among those pairs. On twelve of their own faces, metals' layers, which should be zero, were within 0.04 eV of it (about 1% of their cohesive energies). The smallest cell can hold a layer that isn't stable. "], "members": [{"member": "Ag(100)", "r²SCAN+rVV10": 0.06, "PBEsol": 0.05, "rev-vdW-DF2": 0.05, "RPBE": 0.05}, {"member": "Ag(110)", "r²SCAN+rVV10": 0.02, "PBEsol": -0.01, "rev-vdW-DF2": 0.01, "RPBE": 0.0}, {"member": "Ag(111)", "r²SCAN+rVV10": 0.05, "PBEsol": 0.04, "rev-vdW-DF2": 0.04, "RPBE": 0.04}, {"member": "Al(100)", "r²SCAN+rVV10": 0.14, "PBEsol": 0.14, "rev-vdW-DF2": 0.11, "RPBE": 0.09}, {"member": "Al(110)", "r²SCAN+rVV10": 0.25, "PBEsol": 0.19, "rev-vdW-DF2": 0.18, "RPBE": 0.13}, {"member": "Al(111)", "r²SCAN+rVV10": -0.01, "PBEsol": -0.01, "rev-vdW-DF2": -0.02, "RPBE": -0.02}, {"member": "Fe(100)", "r²SCAN+rVV10": -0.04, "PBEsol": 0.01, "rev-vdW-DF2": 0.01, "RPBE": 0.0}, {"member": "Hf(0001)", "note": "Its own record lists doubts.", "r²SCAN+rVV10": 0.1, "PBEsol": 0.1, "rev-vdW-DF2": 0.06, "RPBE": 0.05}, {"member": "Ir(100)", "r²SCAN+rVV10": -0.01, "PBEsol": 0.01, "rev-vdW-DF2": 0.0, "RPBE": 0.02}, {"member": "Ir(110)", "r²SCAN+rVV10": -0.02, "PBEsol": -0.02, "rev-vdW-DF2": -0.02, "RPBE": 0.0}, {"member": "Ir(111)", "r²SCAN+rVV10": 0.02, "PBEsol": 0.03, "rev-vdW-DF2": 0.03, "RPBE": 0.04}, {"member": "Mg(0001)", "r²SCAN+rVV10": 0.24, "PBEsol": 0.26, "rev-vdW-DF2": 0.22, "RPBE": 0.18}, {"member": "Mo(100)", "note": "Its own record lists doubts.", "r²SCAN+rVV10": -0.03, "PBEsol": -0.02, "rev-vdW-DF2": -0.01, "RPBE": -0.02}, {"member": "Mo(110)", "r²SCAN+rVV10": -0.04, "PBEsol": -0.02, "rev-vdW-DF2": -0.02, "RPBE": -0.02}, {"member": "Nb(100)", "r²SCAN+rVV10": -0.22, "PBEsol": -0.19, "rev-vdW-DF2": -0.17, "RPBE": -0.19}, {"member": "Nb(110)", "r²SCAN+rVV10": -0.11, "PBEsol": -0.09, "rev-vdW-DF2": -0.11, "RPBE": -0.11}, {"member": "Os(0001)", "r²SCAN+rVV10": -0.02, "PBEsol": -0.02, "rev-vdW-DF2": -0.01, "RPBE": 0.0}, {"member": "Pd(100)", "note": "Its own record lists doubts.", "r²SCAN+rVV10": 0.0, "PBEsol": 0.0, "rev-vdW-DF2": -0.01, "RPBE": 0.0}, {"member": "Pd(110)", "note": "Its own record lists doubts.", "r²SCAN+rVV10": -0.06, "PBEsol": -0.06, "rev-vdW-DF2": -0.06, "RPBE": -0.06}, {"member": "Pd(111)", "note": "Its own record lists doubts.", "r²SCAN+rVV10": -0.01, "PBEsol": 0.0, "rev-vdW-DF2": -0.01, "RPBE": -0.02}, {"member": "Pt(100)", "note": "Its own record lists doubts.", "r²SCAN+rVV10": -0.04, "PBEsol": -0.03, "rev-vdW-DF2": -0.04, "RPBE": -0.03}, {"member": "Pt(110)", "note": "Its own record lists doubts.", "r²SCAN+rVV10": -0.06, "PBEsol": -0.04, "rev-vdW-DF2": -0.05, "RPBE": -0.03}, {"member": "Pt(111)", "note": "Its own record lists doubts.", "r²SCAN+rVV10": -0.04, "PBEsol": -0.04, "rev-vdW-DF2": -0.03, "RPBE": -0.03}, {"member": "Re(0001)", "r²SCAN+rVV10": -0.04, "PBEsol": -0.03, "rev-vdW-DF2": -0.02, "RPBE": -0.01}, {"member": "Rh(100)", "r²SCAN+rVV10": 0.04, "PBEsol": 0.05, "rev-vdW-DF2": 0.05, "RPBE": 0.05}, {"member": "Rh(110)", "note": "Its own record lists doubts.", "r²SCAN+rVV10": -0.01, "PBEsol": -0.01, "rev-vdW-DF2": -0.01, "RPBE": -0.01}, {"member": "Rh(111)", "note": "Its own record lists doubts.", "r²SCAN+rVV10": 0.08, "PBEsol": 0.09, "rev-vdW-DF2": 0.08, "RPBE": 0.07}, {"member": "Ru(0001)", "note": "Its own record lists doubts.", "r²SCAN+rVV10": 0.02, "PBEsol": 0.04, "rev-vdW-DF2": 0.04, "RPBE": 0.04}, {"member": "Ta(100)", "r²SCAN+rVV10": -0.26, "PBEsol": -0.23, "rev-vdW-DF2": -0.21, "RPBE": -0.24}, {"member": "Ta(110)", "r²SCAN+rVV10": -0.18, "PBEsol": -0.15, "rev-vdW-DF2": -0.16, "RPBE": -0.17}, {"member": "Ti(0001)", "note": "Its own record lists doubts.", "r²SCAN+rVV10": -0.07, "PBEsol": -0.08, "rev-vdW-DF2": -0.1, "RPBE": -0.09}, {"member": "TiN(111), with a full layer of O in the places of the next N", "note": "Its own record lists doubts.", "r²SCAN+rVV10": 0.17, "PBEsol": 0.15, "rev-vdW-DF2": 0.15, "RPBE": 0.18}, {"member": "V(100)", "note": "Its own record lists doubts.", "r²SCAN+rVV10": -0.08, "PBEsol": -0.08, "rev-vdW-DF2": -0.08, "RPBE": -0.09}, {"member": "W(100)", "note": "Its own record lists doubts.", "r²SCAN+rVV10": -0.08, "PBEsol": -0.05, "rev-vdW-DF2": -0.05, "RPBE": -0.06}, {"member": "W(110)", "r²SCAN+rVV10": -0.09, "PBEsol": -0.07, "rev-vdW-DF2": -0.07, "RPBE": -0.07}, {"member": "Zn(0001)", "note": "Its own record lists doubts.", "r²SCAN+rVV10": 0.39, "PBEsol": 0.38, "rev-vdW-DF2": 0.33, "RPBE": 0.19}, {"member": "Zr(0001)", "note": "Its own record lists doubts.", "r²SCAN+rVV10": 0.21, "PBEsol": 0.18, "rev-vdW-DF2": 0.14, "RPBE": 0.12}, {"member": "bare MgO(100)", "r²SCAN+rVV10": 0.01, "PBEsol": -0.06, "rev-vdW-DF2": 0.02}, {"member": "bare TaC(100)", "r²SCAN+rVV10": -0.14, "PBEsol": -0.34, "rev-vdW-DF2": -0.11, "RPBE": 0.0}, {"member": "bare TiC(100)", "r²SCAN+rVV10": -0.49, "PBEsol": -0.48, "rev-vdW-DF2": -0.44, "RPBE": -0.44}, {"member": "bare TiN(100)", "note": "Its own record lists doubts.", "r²SCAN+rVV10": 0.28, "PBEsol": 0.18, "rev-vdW-DF2": 0.26, "RPBE": 0.22}, {"member": "bare TiN(111), ending in Ti", "note": "Its own record lists doubts.", "r²SCAN+rVV10": -0.1, "PBEsol": -0.06, "rev-vdW-DF2": -0.09, "RPBE": -0.12}, {"member": "bare WC(0001), ending in W", "r²SCAN+rVV10": -0.18, "PBEsol": -0.16, "rev-vdW-DF2": -0.14, "RPBE": -0.12}, {"member": "bare ZrN(100)", "r²SCAN+rVV10": 0.34, "PBEsol": 0.1, "rev-vdW-DF2": 0.3, "RPBE": 0.35}, {"member": "monolayer MoS₂", "r²SCAN+rVV10": 0.11, "PBEsol": 0.08, "rev-vdW-DF2": 0.12}, {"member": "monolayer WSe₂", "r²SCAN+rVV10": 0.15, "PBEsol": 0.14, "rev-vdW-DF2": 0.18}, {"member": "monolayer WS₂", "r²SCAN+rVV10": 0.15, "PBEsol": 0.12, "rev-vdW-DF2": 0.16}], "agreement": {"margin": 0.04, "PBEsol against r²SCAN+rVV10": {"on_each_member's_sign": {"agree": 27, "disagree": 0, "too_close_to_tell": 20}, "on_each_pair's_order": {"agree": 786, "disagree": 8, "too_close_to_tell": 287}, "mean_difference": -0.00872, "mean_absolute_difference_as_percent_of_the_mean_size": 24.9, "mean_absolute_difference_in_changes_between_members_as_percent_of_their_mean_size": 26.4}, "rev-vdW-DF2 against r²SCAN+rVV10": {"on_each_member's_sign": {"agree": 28, "disagree": 0, "too_close_to_tell": 19}, "on_each_pair's_order": {"agree": 811, "disagree": 0, "too_close_to_tell": 270}, "mean_difference": 0.00213, "mean_absolute_difference_as_percent_of_the_mean_size": 19.0, "mean_absolute_difference_in_changes_between_members_as_percent_of_their_mean_size": 18.4}, "RPBE against r²SCAN+rVV10": {"on_each_member's_sign": {"agree": 23, "disagree": 0, "too_close_to_tell": 20}, "on_each_pair's_order": {"agree": 636, "disagree": 7, "too_close_to_tell": 260}, "mean_difference": -0.00256, "mean_absolute_difference_as_percent_of_the_mean_size": 28.7, "mean_absolute_difference_in_changes_between_members_as_percent_of_their_mean_size": 29.0}}}, {"quantity": "the first layer buried under the substrate's top one, over lying on it, in eV per atom", "methods_and_checks": ["Slab DFT in our DFT code, on pseudomorphic layers in the face's smallest cell, whose stacking r²SCAN+rVV10 chose and each method relaxed (VASP's values are single points). A negative first layer wets. This method missed our own mark against measurements. In r²SCAN+rVV10 the first layer's sign gave the observed growth in 29 of 35 pairs, and wrongly said 'wets' in 1 and 'does not wet' in 5, while guessing that metals alone are wetted gets 29. Most of the latter misses are cobalt's. Real growth needn't be in equilibrium, and no nitride or carbide was among those pairs. On twelve of their own faces, metals' layers, which should be zero, were within 0.04 eV of it (about 1% of their cohesive energies). The smallest cell can hold a layer that isn't stable. "], "members": [{"member": "Ag(100)", "r²SCAN+rVV10": -0.02, "PBEsol": -0.01, "rev-vdW-DF2": -0.01, "RPBE": 0.0}, {"member": "Ag(110)", "r²SCAN+rVV10": -0.08, "PBEsol": -0.09, "rev-vdW-DF2": -0.07, "RPBE": -0.05}, {"member": "Ag(111)", "r²SCAN+rVV10": 0.05, "PBEsol": 0.05, "rev-vdW-DF2": 0.04, "RPBE": 0.05}, {"member": "Al(100)", "r²SCAN+rVV10": 0.09, "PBEsol": 0.02, "rev-vdW-DF2": 0.0, "RPBE": 0.16}, {"member": "Al(110)", "r²SCAN+rVV10": 0.16, "PBEsol": 0.17, "rev-vdW-DF2": 0.15, "RPBE": 0.29}, {"member": "Al(111)", "r²SCAN+rVV10": -0.02, "PBEsol": -0.04, "rev-vdW-DF2": -0.05, "RPBE": 0.08}, {"member": "Fe(100)", "r²SCAN+rVV10": 1.02, "PBEsol": 1.23, "rev-vdW-DF2": 1.18, "RPBE": 1.11}, {"member": "Hf(0001)", "note": "Its own record lists doubts.", "r²SCAN+rVV10": 0.63, "PBEsol": 0.57, "rev-vdW-DF2": 0.61, "RPBE": 0.74}, {"member": "Ir(100)", "r²SCAN+rVV10": 1.64, "PBEsol": 1.64, "rev-vdW-DF2": 1.58, "RPBE": 1.58}, {"member": "Ir(110)", "r²SCAN+rVV10": 1.83, "PBEsol": 1.79, "rev-vdW-DF2": 1.76, "RPBE": 1.78}, {"member": "Ir(111)", "r²SCAN+rVV10": 1.1, "PBEsol": 1.11, "rev-vdW-DF2": 1.07, "RPBE": 1.07}, {"member": "Mg(0001)", "r²SCAN+rVV10": -0.53, "PBEsol": -0.55, "rev-vdW-DF2": -0.52, "RPBE": -0.34}, {"member": "Mo(100)", "note": "Its own record lists doubts.", "r²SCAN+rVV10": 2.3, "PBEsol": 2.2, "rev-vdW-DF2": 2.23, "RPBE": 2.33}, {"member": "Mo(110)", "r²SCAN+rVV10": 1.42, "PBEsol": 1.37, "rev-vdW-DF2": 1.37, "RPBE": 1.43}, {"member": "Nb(100)", "r²SCAN+rVV10": 1.39, "PBEsol": 1.47, "rev-vdW-DF2": 1.53, "RPBE": 1.63}, {"member": "Nb(110)", "r²SCAN+rVV10": 0.9, "PBEsol": 0.89, "rev-vdW-DF2": 0.91, "RPBE": 1.0}, {"member": "Os(0001)", "r²SCAN+rVV10": 1.84, "PBEsol": 1.78, "rev-vdW-DF2": 1.75, "RPBE": 1.76}, {"member": "Pd(100)", "note": "Its own record lists doubts.", "r²SCAN+rVV10": 0.31, "PBEsol": 0.33, "rev-vdW-DF2": 0.31, "RPBE": 0.29}, {"member": "Pd(110)", "note": "Its own record lists doubts.", "r²SCAN+rVV10": 0.25, "PBEsol": 0.27, "rev-vdW-DF2": 0.27, "RPBE": 0.24}, {"member": "Pd(111)", "note": "Its own record lists doubts.", "r²SCAN+rVV10": 0.26, "PBEsol": 0.27, "rev-vdW-DF2": 0.25, "RPBE": 0.23}, {"member": "Pt(100)", "note": "Its own record lists doubts.", "r²SCAN+rVV10": 0.63, "PBEsol": 0.64, "rev-vdW-DF2": 0.6, "RPBE": 0.59}, {"member": "Pt(110)", "note": "Its own record lists doubts.", "r²SCAN+rVV10": 0.66, "PBEsol": 0.67, "rev-vdW-DF2": 0.65, "RPBE": 0.64}, {"member": "Pt(111)", "note": "Its own record lists doubts.", "r²SCAN+rVV10": 0.29, "PBEsol": 0.31, "rev-vdW-DF2": 0.3, "RPBE": 0.28}, {"member": "Re(0001)", "r²SCAN+rVV10": 1.64, "PBEsol": 1.61, "rev-vdW-DF2": 1.61, "RPBE": 1.64}, {"member": "Rh(100)", "r²SCAN+rVV10": 1.0, "PBEsol": 1.09, "rev-vdW-DF2": 1.04, "RPBE": 1.0}, {"member": "Rh(110)", "note": "Its own record lists doubts.", "r²SCAN+rVV10": 1.06, "PBEsol": 1.11, "rev-vdW-DF2": 1.11, "RPBE": 1.07}, {"member": "Rh(111)", "note": "Its own record lists doubts.", "r²SCAN+rVV10": 0.85, "PBEsol": 0.9, "rev-vdW-DF2": 0.86, "RPBE": 0.83}, {"member": "Ru(0001)", "note": "Its own record lists doubts.", "r²SCAN+rVV10": 1.41, "PBEsol": 1.52, "rev-vdW-DF2": 1.47, "RPBE": 1.44}, {"member": "Ta(100)", "r²SCAN+rVV10": 1.87, "PBEsol": 1.82, "rev-vdW-DF2": 1.86, "RPBE": 1.98}, {"member": "Ta(110)", "r²SCAN+rVV10": 1.13, "PBEsol": 1.07, "rev-vdW-DF2": 1.09, "RPBE": 1.19}, {"member": "Ti(0001)", "note": "Its own record lists doubts.", "r²SCAN+rVV10": 0.6, "PBEsol": 0.62, "rev-vdW-DF2": 0.64, "RPBE": 0.73}, {"member": "V(100)", "note": "Its own record lists doubts.", "r²SCAN+rVV10": 0.79, "PBEsol": 1.35, "rev-vdW-DF2": 1.32, "RPBE": 1.2}, {"member": "W(100)", "note": "Its own record lists doubts.", "r²SCAN+rVV10": 2.92, "PBEsol": 2.75, "rev-vdW-DF2": 2.77, "RPBE": 2.9}, {"member": "W(110)", "r²SCAN+rVV10": 1.73, "PBEsol": 1.63, "rev-vdW-DF2": 1.63, "RPBE": 1.7}, {"member": "Zn(0001)", "note": "Its own record lists doubts.", "r²SCAN+rVV10": -0.02, "PBEsol": -0.02, "rev-vdW-DF2": -0.03, "RPBE": 0.01}, {"member": "Zr(0001)", "note": "Its own record lists doubts.", "r²SCAN+rVV10": 0.43, "PBEsol": 0.39, "rev-vdW-DF2": 0.43, "RPBE": 0.58}], "agreement": {"margin": 0.04, "PBEsol against r²SCAN+rVV10": {"on_each_member's_sign": {"agree": 32, "disagree": 0, "too_close_to_tell": 4}, "on_each_pair's_order": {"agree": 587, "disagree": 9, "too_close_to_tell": 34}, "mean_difference": 0.0111, "mean_absolute_difference_as_percent_of_the_mean_size": 6.6, "mean_absolute_difference_in_changes_between_members_as_percent_of_their_mean_size": 11.2}, "rev-vdW-DF2 against r²SCAN+rVV10": {"on_each_member's_sign": {"agree": 31, "disagree": 0, "too_close_to_tell": 5}, "on_each_pair's_order": {"agree": 588, "disagree": 9, "too_close_to_tell": 33}, "mean_difference": 0.005, "mean_absolute_difference_as_percent_of_the_mean_size": 6.1, "mean_absolute_difference_in_changes_between_members_as_percent_of_their_mean_size": 10.3}, "RPBE against r²SCAN+rVV10": {"on_each_member's_sign": {"agree": 33, "disagree": 0, "too_close_to_tell": 3}, "on_each_pair's_order": {"agree": 587, "disagree": 10, "too_close_to_tell": 33}, "mean_difference": 0.0453, "mean_absolute_difference_as_percent_of_the_mean_size": 7.5, "mean_absolute_difference_in_changes_between_members_as_percent_of_their_mean_size": 11.3}}}]}